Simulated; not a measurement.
{"property": "the binding of an adsorbed atom to a step, and its effect on the step's energy", "crystal": "fcc Co", "terrace": "(111)", "step": "the B step (close-packed, with a triangular microfacet)", "guest": "O", "series": ["Adsorbed atoms at the B step (close-packed, with a triangular microfacet) on fcc Co(111), by the guest", "O adsorbed at steps, by the surface and its step"], "method": "Plane-wave PAW DFT in VASP 6.6.1, in r²SCAN+rVV10, PBEsol and RPBE, with the datasets O and Co (made for PBE), a cutoff of 400 eV and 0.3 eV of first-order Methfessel–Paxton smearing, from which the energies are extrapolated to none. In rVV10, b is 11.95. PBEsol relaxed the atoms, keeping their symmetry, until no force passed 0.018 eV/Å, with rough real-space projectors and 12 k-points in the whole zone. Each method's energy is a single point on that structure, stretched to the method's own bulk lattice, on 20 k-points in PBEsol and as dense a mesh in the others. The host began ferromagnetic, with collinear spins. The guest began with no moment. The guest's moment is that within its PAW sphere, and is positive along the magnetisation. There is no spin–orbit, zero-point or thermal term. No reconstruction was tried, though some real faces and edges have one. The slab is a (332) vicinal face of 81 atoms, about 5 layers thick with its lowest 39 atoms held, whose terraces are 11.3 Å wide. It has one guest in each 7.3 Å along the steps. All sites share that cell and k-mesh, and the single points have a dipole correction.", "definitions": "The guest was relaxed from 4 hollow, bridge and top sites in the terrace's middle, and from 7 at the step: the hollows beside its edge or its foot, which is the lower terrace's first bare row, and the edge's bridges and tops. Of those starts, 3 were stopped after at most 15 steps, while still moving and over 0.5 eV above the lowest at the same place. Starts that ended alike are listed once, and one that slid to a repeat of a terrace's site nearer to a step is left out, though it can lie lower. Up to three sites at each place, within 0.15 eV of its lowest, then had each method's single point. No vibrations were calculated, so some sites may be saddles. Sites under the surface, at kinks or in place of a host's atom weren't tried, and may lie lower. The binding is the lowest energy in the terrace's middle less the lowest at the step, so a positive one means that the guest gathers at steps. The ratio of occupancies is the Boltzmann factor of that alone, for dilute guests in equilibrium. The change in the step's energy is for moving one guest from the terraces to each 7.3 Å of step. Distances are PBEsol's, with the edge and the terrace's plane taken at the unrelaxed sites, and neighbours' coordinates are along the step, across it towards the lower terrace, and up from the terrace. A change in the work function is from the clean slab's, is converged only to about 0.04 eV, and is left out where a run's density hadn't settled enough for that.", "known_errors": "This method missed our check against 30 observations of whether a guest gathers at steps, which asked it to beat always guessing steps. The sign of r²SCAN+rVV10's binding was right in 27 of the 29 that it was run on, and PBEsol's and RPBE's in 28 of 30, exactly as many as by that guess. Every wrong sign was that of a binding within about 0.06 eV of zero, and r²SCAN+rVV10's for Fe in Pt compared unlike magnetic states. The test is weak: only two of the observed guests stay on terraces, several were seen as rows and not as single atoms, and it doesn't test the binding's size. Those counts are for our usual k-mesh. On a denser one, r²SCAN+rVV10's binding of S on Cu(100) goes from just under zero to 0.02 eV, which makes that sign wrong too. The cell's size is the largest numerical error that we found. In PBEsol tests of guests on Cu, Mo and Ru, terraces about 1.5 times as wide moved the binding by 0.01 to 0.12 eV, which is 5 to 40% of those over 0.1 eV. From five to seven layers, that of Cu in Mo ranged from 0.30 to 0.35 eV. From five to eight, that of In in Cu fell from 0.13 to 0.09 eV, though on a denser k-mesh only from 0.11 to 0.10. Denser meshes moved four guests' bindings by at most 0.02 eV (17%), but that of S on a thinner slab of Cu(100) from 0.03 to 0.06 eV. For 40 guests on Cu and Ag that we chose for their sensitivity to the mesh, one 1.4 times as dense each way as our usual one moved the bindings by a median of 0.03 eV and by at most 0.05 eV, and those over 0.1 eV by 4 to 30%. On Al, a mesh 1.7 times as dense each way as our usual one moved them by up to 0.05 eV, which took that of Ag from 0.25 to 0.20 eV (20%). Relaxing in each method moved those of In and O on Cu, which have no spin, by under 0.01 eV (5%). In r²SCAN+rVV10 it lowered that of Mo in Cu, whose moment differs between methods, by 0.03 eV (19%). Randomly moved starts found no lower site in four cases. For cobalt, r²SCAN+rVV10 may be unreliable. Unlike PBEsol, RPBE and the LDA, it puts the fcc crystal below the hcp one in our runs, and its energies of steps on fcc Co(100) are 53 to 71% above PBEsol's.", "binding_to_the_step_eV": {"r²SCAN+rVV10": 0.37, "PBEsol": 0.23, "RPBE": 0.27}, "lowest_at_the_step": {"r²SCAN+rVV10": "site 3", "PBEsol": "site 3", "RPBE": "site 3"}, "check_of_the_k_mesh": "On the relaxations' mesh, which is about 1.5 times as coarse each way, PBEsol's binding changes by +15 meV (7%), and its energies relative to the terrace by up to 15 meV. The values' own mesh usually errs by much less.", "log10_of_the_ratio_of_the_best_step_site's_occupancy_to_the_best_terrace_site's": {"25 °C": {"r²SCAN+rVV10": 6.3, "PBEsol": 3.8, "RPBE": 4.5}, "200 °C": {"r²SCAN+rVV10": 4.0, "PBEsol": 2.4, "RPBE": 2.8}, "400 °C": {"r²SCAN+rVV10": 2.8, "PBEsol": 1.7, "RPBE": 2.0}}, "change_in_the_step's_energy_at_this_coverage_meV_per_ang": {"r²SCAN+rVV10": -50, "PBEsol": -31, "RPBE": -35}, "clean_step_energy_from_thicker_slabs_meV_per_ang": {"r²SCAN+rVV10": 178, "PBEsol": 191, "RPBE": 150}, "sites": [{"site": 1, "place": "on the terrace, in an hcp hollow", "nearest_atoms": "3 Co of the terrace at 1.82 to 1.83 Å", "above_the_terrace's_plane_ang": 1.12, "energy_relative_to_the_lowest_on_the_terrace_eV": {"r²SCAN+rVV10": 0.0, "PBEsol": 0.0, "RPBE": 0.0}, "moment_muB": {"r²SCAN+rVV10": 0.2, "PBEsol": 0.1, "RPBE": 0.2}, "neighbours_from_the_guest_ang": ["Co -1.27 -0.73 -1.09", "Co 1.27 -0.73 -1.09", "Co 0.00 1.47 -1.09", "Co 0.00 -2.87 -1.16", "Co 0.00 0.01 -3.10", "Co 2.48 1.44 -1.18", "Co -2.48 1.44 -1.18"]}, {"site": 2, "place": "on the terrace, in an fcc hollow", "nearest_atoms": "3 Co of the terrace at 1.83 Å", "above_the_terrace's_plane_ang": 1.18, "energy_relative_to_the_lowest_on_the_terrace_eV": {"PBEsol": 0.08, "RPBE": 0.07}, "moment_muB": {"r²SCAN+rVV10": 0.2, "PBEsol": 0.1, "RPBE": 0.2}}, {"site": 3, "place": "at the step, in an fcc hollow", "nearest_atoms": "2 Co of the edge at 1.81 Å and 1 Co of the terrace at 1.90 Å", "beyond_the_edge_ang": -0.53, "above_the_edge_ang": 1.13, "energy_relative_to_the_lowest_on_the_terrace_eV": {"r²SCAN+rVV10": -0.37, "PBEsol": -0.23, "RPBE": -0.27}, "change_in_the_work_function_eV": {"PBEsol": 0.28}, "moment_muB": {"r²SCAN+rVV10": 0.2, "PBEsol": 0.1, "RPBE": 0.2}, "neighbours_from_the_guest_ang": ["Co -1.29 0.49 -1.18", "Co 1.29 0.49 -1.18", "Co 0.00 -1.58 -1.05", "Co -2.47 -1.61 -1.21", "Co 2.47 -1.61 -1.21"]}, {"site": 4, "place": "at the step, in an hcp hollow", "nearest_atoms": "1 Co of the edge at 1.82 Å and 2 Co of the terrace at 1.84 Å", "beyond_the_edge_ang": -1.34, "above_the_edge_ang": 1.1, "energy_above_this_place's_lowest_in_the_relaxations_eV": {"PBEsol": 0.31}, "moment_muB": {"PBEsol": 0.1}}, {"site": 5, "place": "at the step", "nearest_atoms": "2 Co of the edge at 1.80 Å and 1 Co of the foot at 1.99 Å", "beyond_the_edge_ang": 1.15, "above_the_edge_ang": 0.1, "energy_above_this_place's_lowest_in_the_relaxations_eV": {"PBEsol": 0.36}, "moment_muB": {"PBEsol": 0.1}}, {"site": 6, "place": "at the step", "nearest_atoms": "1 Co of the edge at 1.61 Å", "beyond_the_edge_ang": 0.78, "above_the_edge_ang": 1.39, "energy_above_this_place's_lowest_in_the_relaxations_eV": {"PBEsol": 1.48}, "moment_muB": {"PBEsol": 0.3}}], "clean_slab_in_PBEsol": {"work_function_eV": 4.91, "atom_of_the_terrace": {"neighbours_within_2.9_ang": 9, "filled_d_states'_centre_relative_to_the_Fermi_level_eV": -2.08}, "atom_of_the_foot": {"neighbours_within_2.9_ang": 11, "filled_d_states'_centre_relative_to_the_Fermi_level_eV": -2.21}, "atom_of_the_edge": {"neighbours_within_2.9_ang": 7, "filled_d_states'_centre_relative_to_the_Fermi_level_eV": -2.0}}, "bulk_lattices_ang": {"r²SCAN+rVV10": {"a": 3.503}, "PBEsol": {"a": 3.462}, "RPBE": {"a": 3.552}}, "bulk_moments_muB": {"r²SCAN+rVV10": 1.88, "PBEsol": 1.62, "RPBE": 1.7}, "doubts": ["Some of these results are doubtful; see the notes after them."], "notes_on_the_results": {"doubts": ["The single points leave forces of up to 0.41 eV/Å in r²SCAN+rVV10, so relaxing further in that method would change the energy more than usual."]}, "run_times": ["r²SCAN+rVV10 fit of a bulk lattice, in VASP (1 atoms): 258 s on 16 vCPUs (AMD EPYC).", "PBEsol fit of a bulk lattice, in VASP (1 atoms): 46 s on 16 vCPUs (Intel Xeon).", "RPBE fit of a bulk lattice, in VASP (1 atoms): 104 s on 16 vCPUs (AMD EPYC).", "PBEsol relaxation of a slab, in VASP, which ended unfinished, 2 runs (27 atoms): 2,250 to 3,512 s each on 16 vCPUs (AMD EPYC).", "PBEsol relaxation of a slab, in VASP (27 atoms): 654 s on 16 vCPUs (AMD EPYC).", "PBEsol relaxation of a slab, in VASP, 8 runs (82 atoms): 1,533 to 4,543 s each on 32 vCPUs (AMD EPYC, Intel Xeon).", "PBEsol relaxation of a slab, in VASP, which ended unfinished, 7 runs (82 atoms): 3,457 to 7,651 s each on 32 vCPUs (AMD EPYC, Intel Xeon).", "PBEsol single point of a slab, in VASP, 5 runs (81 to 82 atoms): 3,103 to 5,106 s each on 32 vCPUs (AMD EPYC).", "r²SCAN+rVV10 single point of a slab, in VASP, 3 runs (82 atoms): 5,266 to 7,941 s each on 32 vCPUs (AMD EPYC).", "RPBE single point of a slab, in VASP, 3 runs (82 atoms): 4,626 to 6,541 s each on 32 vCPUs (AMD EPYC, Intel Xeon)."]}